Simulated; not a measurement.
{"formula": "SrLa3V4O16", "space_group": "P-4m2", "property": "phonon spectrum", "method": {"name": "harmonic phonons by finite displacements in r²SCAN", "program": "The DFT code for the forces and phonopy 4.13 for the interpolation, with our own scripts for the force constants and sums", "known_error": "In our tests on crystals that r²SCAN makes magnetic metals, the highest optical frequency at Γ, without any longitudinal shift, was typically 4% from the measured one and at worst 19% (12 crystals), but it gave a stable ferromagnet (hcp Co) a large imaginary mode in two programs."}, "notes": ["The force constants are from frozen waves at 6 distinct wavevectors, on a superlattice that is at least 13 Å across. The softest waves were calculated again with more k-points.", "The electrons are smeared by 0.15 eV, which weakens any anomaly that comes from the Fermi surface.", "The sums over the modes are given whether or not the crystal survives to each temperature, and leave out anharmonicity, thermal expansion, the electrons' part and the spins' part.", "The k-points can move a metal's low modes far: in our tests a denser mesh raised one by half in one metal, and made a large imaginary one real in another.", "The spectrum is that of this magnetic state, and weak moments that the real metal lacks could hide an instability.", "An instability that the Fermi surface causes between the calculated wavevectors could be missed, as could a weak one to a uniform strain.", "The Debye temperature is that of a Debye spectrum with the same mean frequency, and can lie far from the usual one, which rests on the sound waves.", "The dispersion's lines are in the reciprocal axes of the conventional cell, and run from Γ up to the wave that doubles the primitive cell. A point with * is interpolated, which is least sure for the lowest branches, and can make a real mode imaginary.", "The remaining notes are on the crystal's structure and ground state.", "Without a U, r²SCAN can turn an insulating oxide or halide with moments into a metal.", "r²SCAN can give a metal moments that are too large, or that the real one lacks, and can choose the wrong order."], "caution": "Some of these results are doubtful; see the notes after them.", "values": {"has_imaginary_modes": false, "highest_frequency_cm-1": 882, "optical_frequencies_at_gamma_cm-1": [29, 29, 86, 86, 92, 108, 108, 120, 123, 123, 128, 128, 139, 144, 146, 146, 146, 148, 148, 157, 157, 207, 209, 210, 210, 212, 218, 223, 223, 231, 231, 240, 240, 263, 282, 282, 296, 296, 300, 300, 324, 340, 340, 348, 360, 360, 380, 382, 410, 427, 439, 448, 456, 688, 688, 715, 729, 729, 752, 782, 782, 790, 790, 801, 813, 852, 868, 871, 881], "frequencies_at_zone_boundary_cm-1": {"X": [18, 22, 53, 56, 101, 101, 108, 110, 111, 115, 118, 118, 120, 124, 129, 130, 136, 138, 143, 149, 149, 152, 155, 156, 206, 206, 209, 210, 214, 215, 218, 222, 232, 234, 236, 239, 271, 273, 297, 300, 303, 304, 310, 312, 326, 326, 344, 358, 361, 384, 394, 415, 419, 440, 440, 453, 686, 701, 711, 728, 749, 756, 783, 783, 788, 788, 799, 806, 851, 866, 872, 873], "R": [55, 58, 89, 91, 100, 104, 105, 106, 108, 116, 119, 119, 122, 124, 126, 133, 143, 145, 152, 154, 159, 160, 161, 163, 178, 201, 210, 216, 220, 220, 225, 227, 240, 240, 241, 256, 274, 277, 296, 297, 308, 311, 312, 317, 328, 330, 333, 334, 347, 368, 376, 384, 397, 432, 454, 474, 686, 703, 708, 734, 749, 749, 759, 782, 784, 791, 814, 834, 853, 867, 871, 871], "Z": [55, 55, 59, 59, 87, 87, 90, 90, 96, 100, 123, 123, 128, 128, 133, 138, 147, 153, 153, 154, 158, 160, 163, 163, 170, 195, 214, 215, 220, 220, 224, 224, 241, 241, 256, 256, 270, 272, 304, 304, 304, 306, 312, 312, 329, 329, 334, 334, 340, 363, 377, 385, 392, 424, 469, 485, 688, 688, 714, 735, 735, 756, 763, 781, 781, 786, 786, 826, 869, 871, 873, 874], "M": [72, 72, 76, 77, 100, 107, 109, 110, 110, 122, 122, 122, 131, 132, 133, 133, 134, 139, 140, 140, 141, 151, 151, 160, 205, 205, 205, 211, 215, 215, 217, 220, 230, 233, 233, 237, 285, 287, 287, 290, 312, 313, 314, 314, 325, 326, 326, 326, 374, 402, 407, 407, 411, 439, 439, 443, 699, 699, 705, 742, 755, 755, 780, 780, 789, 795, 805, 805, 846, 864, 866, 866], "A": [90, 106, 106, 106, 111, 111, 111, 111, 113, 118, 119, 119, 119, 123, 127, 127, 138, 139, 139, 149, 156, 156, 167, 168, 182, 207, 207, 216, 218, 221, 223, 223, 231, 243, 243, 246, 284, 285, 285, 289, 314, 316, 316, 319, 327, 330, 330, 337, 355, 374, 374, 381, 403, 446, 446, 449, 700, 700, 710, 744, 745, 749, 749, 779, 802, 820, 820, 825, 842, 865, 865, 865]}, "dispersion_cm-1": {"(ζ, 0, 0)": {"ζ = 0": [0, 0, 0, 29, 29, 86, 86, 92, 108, 108, 120, 123, 123, 128, 128, 139, 144, 146, 146, 146, 148, 148, 157, 157, 207, 209, 210, 210, 212, 218, 223, 223, 231, 231, 240, 240, 263, 282, 283, 296, 296, 300, 300, 324, 340, 340, 348, 360, 360, 380, 382, 410, 427, 439, 448, 456, 688, 688, 715, 729, 729, 752, 782, 782, 790, 790, 801, 813, 852, 868, 871, 881], "ζ = 1/4*": [10, 27, 29, 65, 69, 82, 93, 94, 112, 114, 116, 123, 125, 127, 131, 132, 141, 143, 144, 149, 149, 150, 155, 158, 206, 207, 208, 210, 213, 215, 222, 225, 228, 232, 239, 239, 266, 279, 289, 296, 300, 300, 307, 318, 328, 342, 348, 355, 359, 382, 388, 411, 425, 438, 446, 454, 687, 693, 714, 729, 738, 753, 783, 784, 789, 791, 797, 811, 851, 867, 870, 878], "ζ = 1/2": [18, 22, 53, 56, 101, 101, 108, 110, 111, 115, 118, 118, 120, 124, 129, 130, 136, 138, 143, 149, 149, 152, 155, 156, 206, 206, 209, 210, 214, 215, 218, 222, 232, 234, 236, 239, 271, 273, 297, 300, 303, 304, 310, 312, 326, 326, 344, 358, 361, 384, 394, 415, 419, 440, 440, 453, 686, 701, 711, 728, 749, 756, 783, 783, 788, 788, 799, 806, 851, 866, 872, 873]}, "(ζ, ζ, 0)": {"ζ = 0": [0, 0, 0, 29, 29, 86, 86, 92, 108, 108, 120, 123, 123, 128, 128, 139, 144, 146, 146, 146, 148, 148, 157, 157, 207, 209, 210, 210, 212, 218, 223, 223, 231, 231, 240, 240, 263, 282, 283, 296, 296, 300, 300, 324, 340, 340, 348, 360, 360, 380, 382, 410, 427, 439, 448, 456, 688, 688, 715, 729, 729, 752, 782, 782, 790, 790, 801, 813, 852, 868, 871, 881], "ζ = 1/4*": [40, 60, 66, 67, 73, 84, 89, 99, 108, 116, 120, 124, 126, 129, 133, 133, 137, 141, 145, 146, 148, 154, 155, 156, 205, 206, 207, 211, 213, 214, 225, 225, 227, 228, 239, 239, 269, 285, 285, 300, 300, 307, 308, 312, 330, 330, 347, 348, 362, 389, 389, 412, 423, 438, 445, 451, 691, 693, 713, 735, 741, 754, 782, 784, 788, 795, 795, 809, 849, 867, 868, 875], "ζ = 1/2": [72, 72, 76, 77, 100, 107, 109, 110, 110, 122, 122, 122, 131, 132, 133, 133, 134, 139, 140, 140, 141, 151, 151, 160, 205, 205, 205, 211, 215, 215, 217, 220, 230, 233, 233, 237, 285, 287, 287, 290, 312, 313, 314, 314, 325, 326, 326, 326, 374, 402, 407, 407, 411, 439, 439, 443, 699, 699, 705, 742, 755, 755, 780, 780, 789, 795, 805, 805, 846, 864, 866, 866]}, "(0, 0, ζ)": {"ζ = 0": [0, 0, 0, 29, 29, 86, 86, 92, 108, 108, 120, 123, 123, 128, 128, 139, 144, 146, 146, 146, 148, 148, 157, 157, 207, 209, 210, 210, 212, 218, 223, 223, 231, 231, 240, 240, 263, 282, 283, 296, 296, 300, 300, 324, 340, 340, 348, 360, 360, 380, 382, 410, 427, 439, 448, 456, 688, 688, 715, 729, 729, 752, 782, 782, 790, 790, 801, 813, 852, 868, 871, 881], "ζ = 1/4*": [32, 32, 44, 44, 88, 90, 102, 102, 104, 105, 105, 118, 121, 125, 125, 135, 135, 136, 149, 154, 154, 159, 161, 161, 194, 207, 213, 215, 215, 217, 224, 224, 236, 236, 247, 247, 266, 277, 291, 299, 299, 306, 306, 319, 333, 333, 344, 351, 351, 373, 380, 398, 403, 428, 460, 477, 688, 688, 714, 732, 732, 755, 773, 782, 782, 788, 788, 831, 855, 868, 872, 882], "ζ = 1/2": [55, 55, 59, 59, 87, 87, 90, 90, 96, 100, 123, 123, 128, 128, 133, 138, 147, 153, 153, 154, 158, 160, 163, 163, 170, 195, 214, 215, 220, 220, 224, 224, 241, 241, 256, 256, 270, 272, 304, 304, 304, 306, 312, 312, 329, 329, 334, 334, 340, 363, 377, 385, 392, 424, 469, 485, 688, 688, 714, 735, 735, 756, 763, 781, 781, 786, 786, 826, 869, 871, 873, 874]}}, "density_of_states": {"bin_width_cm-1": 50, "percent_of_modes": [1, 7, 20, 6, 15, 6, 11, 5, 4, 2, 0, 0, 0, 3, 4, 7, 3, 5]}, "mean_frequency_cm-1": 348, "mean_frequency_by_element_cm-1": {"Sr": 141, "La": 123, "V": 388, "O": 393}, "debye_temperature_of_the_mean_frequency_K": 667, "widest_gap_cm-1": 201, "branch_groups": [{"branches": 36, "range_cm-1": [0, 256], "kinetic_energy_percent": {"O": 51, "La": 25, "V": 16}}, {"branches": 20, "range_cm-1": [263, 485], "kinetic_energy_percent": {"O": 87, "V": 12}}, {"branches": 3, "range_cm-1": [686, 715], "kinetic_energy_percent": {"O": 70, "V": 30}}, {"branches": 9, "range_cm-1": [728, 834], "kinetic_energy_percent": {"O": 69, "V": 31}}, {"branches": 4, "range_cm-1": [842, 882], "kinetic_energy_percent": {"O": 97}}], "zero_point_energy_meV_per_atom": 64.6, "vibrational_free_energy_meV_per_atom": {"50 K": 64, "100 K": 62, "200 K": 51, "298 K": 31, "600 K": -64, "1000 K": -246}, "vibrational_entropy_J_per_K_mol_atoms": {"50 K": 1.8, "100 K": 6.4, "200 K": 15.4, "298 K": 22.4, "600 K": 37.4, "1000 K": 49.5}, "isochoric_heat_capacity_J_per_K_mol_atoms": {"50 K": 3.9, "100 K": 9.7, "200 K": 16.0, "298 K": 19.2, "600 K": 23.0, "1000 K": 24.2}, "isochoric_specific_heat_at_298_K_J_per_g_K": 0.479, "mean_on_site_force_constant_N_per_m": {"Sr": 116, "La": 147, "V": 673, "O": 205}, "rms_displacement_along_one_axis_at_298_K_Å": {"Sr": 0.09, "La": 0.083, "V": 0.082, "O": 0.112}, "rms_displacement_along_one_axis_at_0_K_Å": {"Sr": 0.04, "La": 0.035, "V": 0.04, "O": 0.065}, "rms_displacement_by_axis_at_298_K_Å": {"Sr": {"c": 0.077, "perpendicular to c": 0.095}, "La": {"c": 0.07, "perpendicular to c": 0.09}, "V": {"c": 0.066, "perpendicular to c": 0.089}, "O": {"c": 0.096, "perpendicular to c": 0.12}}}, "structure": {"cell": {"a": 7.488, "c": 6.569}, "sites": [["Sr", "1a", 0, 0, 0], ["La", "1c", 0.5, 0.5, 0.5], ["La", "2g", 0, 0.5, 0.2433], ["V", "1b", 0.5, 0.5, 0], ["V", "1d", 0, 0, 0.5], ["V", "2g", 0, 0.5, 0.7439], ["O", "4j", 0.1808, 0, 0.6589], ["O", "4j", 0.3257, 0, 0.0909], ["O", "4k", 0.1778, 0.5, 0.5774], ["O", "4k", 0.3234, 0.5, 0.1651]], "relaxed_in": "r²SCAN", "starting_structure": "a guess, made by putting other elements into another crystal's structure, and relaxing or resizing it with learned potentials"}, "ground_state": {"method": "r²SCAN", "program": "dft", "energy_above_hull_meV_per_atom": 65, "magnetic_order": "ferromagnetic", "kind_of_order_is_decided_in_this_method": false}, "notes_on_the_results": {"notes": ["The zone's boundary is listed only where a wave doubles the cell. The softest mode there has 57% of its kinetic energy on La, 24% on O and 19% on V, and moves the atoms mostly perpendicular to c.", "It's calculated as a metal, without LO–TO splitting, so if the real crystal has a gap, the top of each band of modes may be too low.", "The forces are those of its calculated ferromagnetic order at 0 K.", "The remaining notes are on the crystal's structure and ground state.", "The magnetic order is undecided, since a rougher run with opposed spins, which are slight within the atomic spheres, ended near or below parallel spins and wasn't followed up.", "The ground state's Fermi level lies about 0.1 eV below a gap of about 3.4 eV, with 1 hole between them for every 24 atoms. A functional without exact exchange, or a high symmetry, can spread out a carrier that the real crystal traps."]}, "run_times": {"this_property": ["r²SCAN single point, 127 runs (spin-polarised): from 36 s (24 atoms, 128 k-points) to 5.2 min (48 atoms, 144 k-points) on 16 vCPUs (AMD EPYC), summing to 4.7 h.", "phonopy, phonon spectrum and thermal properties from given force constants (24 atoms): 2 s on 4 vCPUs (Intel Xeon).", "phonopy, phonon density of states from given force constants (24 atoms): 1 s on 4 vCPUs (Intel Xeon).", "phonopy, phonon dispersion from given force constants (24 atoms): 1 s on 4 vCPUs (Intel Xeon).", "Together these used 75 vCPU-hours."]}}